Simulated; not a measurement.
{"reaction": "Sc(MeCp)3 + H → Sc(cyclo[C(CH2)CHCHCHCH])(MeCp)2 + H2", "what": "Abstraction in the gas: H takes H from C.", "abbreviations": {"MeCp": "methylcyclopentadienyl, C6H7"}, "about": "One reaction of two uncharged molecules in the gas. The first is a precursor for atomic layer or chemical vapour deposition, a fragment of one or the product of its earlier exchanges, and the other a co-reactant, etchant, by-product or radical that it may meet. Such reactions run where doses overlap, and are only analogues of those on a surface. The reaction was listed by rule, so the same pair may react faster in another way, and its molecules may never have been made. Each is taken as a monomer, though some, such as BH3 and many of Al's, dimerise. Formulas show which atoms are joined, and no multiple bonds.", "method": {"program": "PySCF 2.15.1, in Gaussian basis sets with density fitting. Elements beyond Kr have scalar-relativistic core potentials, and lighter ones no relativity.", "search": "The learned potential OrbMol-v2 searched each molecule's shapes, conformers and spins. It sought the path from random guesses with the bonds half made, and by drawing the free molecules together, and followed each saddle down on both sides. Isomers of one complex are taken to interconvert freely.", "structures": "The lowest few forms of each molecule and the lowest path's saddles were relaxed in ωB97X-D3(BJ), in def2-TZVP with def2-SVP on C and H. So were that path's intermediates, and the reactants' complex and the deepest one where the potential binds them by over 34 kJ/mol, in one whole spin. That functional also gave the harmonic vibrations (by finite differences), the dipoles, the Mayer bond orders and the Hirshfeld charges, whose free atoms are spherical, spin-restricted Hartree–Fock ones.", "energies": "Single points on those structures in def2-TZVPD, with no counterpoise correction. ωB97M-V is the main method, and each molecule has the spin that is lowest in it. Open shells are unrestricted, and so is a singlet saddle, pair's complex or molecule with a partly filled d shell, where ωB97X-D3(BJ) finds that lower. Those states were tested for stability only in that functional, from which the others start. The d⁰ molecules of Cr, Ru and Os were tested too, unless a doubt says otherwise, but are taken as open shells only where all four functionals prefer that by 8 kJ/mol or more, since exact exchange favours it. Other singlet molecules are restricted and untested. r²SCAN has no exact exchange, and usually puts barriers too low. Spin–orbit coupling is left out, but for the levels of free O, OH and halogen atoms, which are from separate first-order PBE0 runs in our DFT code.", "thermal_terms": "Ideal gases at 1 bar, of rigid rotors with unscaled harmonic vibrations, each in one conformer. The entropy of modes under about 100 cm⁻¹ is damped by Grimme's formula. All the methods share these terms.", "rates": "Transition-state theory from the free reactants over each saddle, with Eckart's tunnelling. That is in series with their meeting, as hard spheres 5 Å across, and with the products' parting, by detailed balance with such a meeting (or for a single product, with its falling apart at kT/h). They're forward rates, in the limit of high pressure, with any complex in a steady state. An error of 10 kJ/mol changes one eightfold at 300 °C. The shared entropies' error can be tenfold too, and isn't in the spread."}, "known_errors": ["Against measurements on small molecules, ωB97M-V missed three of our five marks. Its reaction enthalpies are off by 7 kJ/mol on average (8%) in 27 cases with no transition metal, which passed, and by 20 (24%) in 14 with one, which missed. Its 16 rates of abstraction are off threefold on average, which passed. Its 12 other rates are off twentyfold, and their changes between like cases by 106%, which missed. The worst are its only two of transition metals: Ti(NMe2)4 with NH3 is ten million times too slow, for no known reason, and Fe(CO)4 with H2, which changes spin, 20,000 times too fast. Its 20 activation energies are off by 7 kJ/mol (42%), which missed. In that order CCSD(T), which lacks that Ti case, is off by 6%, 16%, elevenfold, eightfold and 21%. Four more cases have no calculated rate. Nearly all the rates are of silanes and germanes, and none is of Mo, W, Ru, Rh or Ir, nor of an exchange between centres, a silylation, an addition to an oxo or a transfer of O.", "DFT refines only the potential's lowest saddle for a stage, unless that fails. "], "molecules": {"Sc(MeCp)3": {"spin": "singlet", "reacting_bonds": ["C–H 1.10 Å, order 0.96"], "charges_e": ["Sc +0.42", "C -0.11"], "dipole_D": 0.89, "symmetry_number": 3}, "H": {"spin": "doublet", "dipole_D": 0.0, "symmetry_number": 1}, "Sc(cyclo[C(CH2)CHCHCHCH])(MeCp)2": {"spin": "doublet", "charges_e": ["Sc +0.38"], "dipole_D": 1.67, "symmetry_number": 1}, "H2": {"spin": "singlet", "reacting_bonds": ["H–H 0.76 Å, order 1.00"], "dipole_D": 0.0, "symmetry_number": 2}}, "reaction_enthalpy_at_298_K_kJ_mol": {"ωB97M-V": -81.5, "PW6B95-D3(BJ)": -84.9, "PBE0-D3(BJ)": -82.9, "r²SCAN-D4": -103.7, "range": "22.2 kJ/mol, 25% of their mean size", "signs": "agree"}, "of_which_zero_point_kJ_mol": -7.5, "reaction_entropy_at_298_K_J_mol_K": 17.3, "ωB97M-V_reaction_free_energy_at_1_bar_kJ_mol": {"100 °C": -88.2, "200 °C": -90.4, "300 °C": -92.8, "400 °C": -95.3}, "run_times": ["search over shapes, conformers and spins, with the learned potential OrbMol-v2, 2 runs (39 to 40 atoms): 339 to 461 s each on 16 vCPUs (AMD EPYC).", "ωB97X-D3(BJ) relaxations and vibrations, and single points in four functionals, in PySCF, 2 runs (39 to 40 atoms): 10,749 to 18,403 s each on 16 vCPUs (AMD EPYC).", "ωB97X-D3(BJ) relaxations and vibrations, and single points in four functionals, in PySCF, 2 runs (1 to 2 atoms): 3 to 8 s each on 4 vCPUs (AMD EPYC).", "search over shapes, conformers and spins, with the learned potential OrbMol-v2 (2 atoms): 12 s on 4 vCPUs (Intel Xeon).", "search for a reaction's path, with the learned potential OrbMol-v2, 2 runs (41 atoms): 1,585 to 3,139 s each on 16 vCPUs (AMD EPYC, Intel Xeon).", "ωB97X-D3(BJ) saddle search and vibrations, and single points in four functionals, in PySCF (41 atoms): 27,216 s on 16 vCPUs (Intel Xeon).", "ωB97X-D3(BJ) relaxation of a complex, in PySCF (41 atoms): 11,833 s on 16 vCPUs (AMD EPYC)."]}